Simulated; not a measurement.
{"series": "Single impacts of F at 5 eV on amorphous SiO₂ with 1.4 free OH per nm², along the normal", "what_changes": "the aim", "about": "These values are gathered from the members' own records, and the series may have further members that aren't given here. A pair of members is compared in the methods that have both. The methods disagree on it if two put it in opposite orders, each by more than any stated margin, and it's otherwise too close to tell if one is within that margin. Signs are counted likewise. A percentage is null where the mean size is within the margin. Agreement between methods doesn't show that they're right.", "quantities": [{"quantity": "the share of its energy that the projectile takes away, in %", "methods_and_checks": ["Each value is from one trajectory of a neutral atom into a slab at rest, by Born–Oppenheimer dynamics in VASP in the functional that is named. It hasn't been checked against measurements. The periodic cells are small, which can change what leaves and the damage. Such cells were tested against much larger ones with Ar, on a learned potential. Where either cell lost an atom off its top, both lost as many in about 70%. The counts of broken bonds differed by 28% of their mean. Bonds are judged by distance."], "members": [{"member": "a point 0.1 Å from the highest Si atom", "note": "In r²SCAN: The F stays, and once relaxed lies 0.4 Å beneath the host's top, bonded to 1 Si (1.58 Å). Knocked off the top: OH. Once relaxed, atoms of the slab that have moved by over 1 Å: 1 H (it began 0.5 Å beneath the host's top). The furthest move is 1.37 Å. Bonds between its remaining atoms that are broken: none. New ones: none. Its own record lists a doubt.", "r²SCAN": 0.0}, {"member": "point 1 of an evenly scattered sequence", "note": "In r²SCAN: The F stays, and once relaxed lies 0.3 Å above the host's top, bonded to 1 Si (1.59 Å). Nothing leaves within 236 fs. Once relaxed, atoms of the slab that have moved by over 1 Å: 1 H (it began 0.5 Å beneath the host's top). The furthest move is 2.05 Å. Bonds between its remaining atoms that are broken: none. New ones: none. Its own record lists a doubt.", "r²SCAN": 0.0}]}, {"quantity": "the projectile's greatest depth beneath the host's highest atom, in Å", "methods_and_checks": ["Each value is from one trajectory of a neutral atom into a slab at rest, by Born–Oppenheimer dynamics in VASP in the functional that is named. It hasn't been checked against measurements."], "members": [{"member": "a point 0.1 Å from the highest Si atom", "note": "Its own record lists a doubt.", "r²SCAN": 0.84}, {"member": "point 1 of an evenly scattered sequence", "note": "Its own record lists a doubt.", "r²SCAN": 0.15}]}, {"quantity": "the greatest kinetic energy of any of the slab's atoms, in eV", "methods_and_checks": ["Each value is from one trajectory of a neutral atom into a slab at rest, by Born–Oppenheimer dynamics in VASP in the functional that is named. It hasn't been checked against measurements."], "members": [{"member": "a point 0.1 Å from the highest Si atom", "note": "Its own record lists a doubt.", "r²SCAN": 1.66}, {"member": "point 1 of an evenly scattered sequence", "note": "Its own record lists a doubt.", "r²SCAN": 3.84}]}, {"quantity": "the potential energy at the step with the greatest force on the projectile, in eV", "methods_and_checks": ["Single points in VASP on structures from one r²SCAN trajectory for each member, counted from the slab at rest and the projectile far away. All the methods share those structures, and what an impact leaves is partly chance, so their agreement doesn't make a jump between members a trend. No such energy has been checked against a measurement."], "members": [{"member": "a point 0.1 Å from the highest Si atom", "note": "Its own record lists a doubt.", "r²SCAN": 1.88, "r²SCAN+rVV10": 1.81, "PBEsol": 1.46, "RPBE": 2.35}, {"member": "point 1 of an evenly scattered sequence", "note": "Its own record lists a doubt.", "r²SCAN": 2.11, "r²SCAN+rVV10": 2.06, "PBEsol": 1.6, "RPBE": 2.33}], "agreement": {"margin": 0.2, "all methods": {"on_each_member's_sign": {"agree": 2, "disagree": 0}, "on_each_pair's_order": {"agree": 0, "disagree": 0, "too_close_to_tell": 1}}, "r²SCAN+rVV10 against r²SCAN": {"on_each_member's_sign": {"agree": 2, "disagree": 0}, "on_each_pair's_order": {"agree": 1, "disagree": 0}, "mean_difference": -0.06, "mean_absolute_difference_as_percent_of_the_mean_size": 3.0, "mean_absolute_difference_in_changes_between_members_as_percent_of_their_mean_size": 8.7}, "PBEsol against r²SCAN": {"on_each_member's_sign": {"agree": 2, "disagree": 0}, "on_each_pair's_order": {"agree": 0, "disagree": 0, "too_close_to_tell": 1}, "mean_difference": -0.465, "mean_absolute_difference_as_percent_of_the_mean_size": 23.3, "mean_absolute_difference_in_changes_between_members_as_percent_of_their_mean_size": 39.1}, "RPBE against r²SCAN": {"on_each_member's_sign": {"agree": 2, "disagree": 0}, "on_each_pair's_order": {"agree": 0, "disagree": 0, "too_close_to_tell": 1}, "mean_difference": 0.345, "mean_absolute_difference_as_percent_of_the_mean_size": 17.3, "mean_absolute_difference_in_changes_between_members_as_percent_of_their_mean_size": 108.7}}}, {"quantity": "the lasting energy of the relaxed slab and of all that left it, in eV", "methods_and_checks": ["Single points in VASP on structures from one r²SCAN trajectory for each member, counted from the slab at rest and the projectile far away. All the methods share those structures, and what an impact leaves is partly chance, so their agreement doesn't make a jump between members a trend. No such energy has been checked against a measurement. The periodic cells are small, which can change what leaves and the damage. Such cells were tested against much larger ones with Ar, on a learned potential. Where either cell lost an atom off its top, both lost as many in about 70%. The counts of broken bonds differed by 28% of their mean. Bonds are judged by distance."], "members": [{"member": "a point 0.1 Å from the highest Si atom", "note": "Its own record lists a doubt.", "r²SCAN": -1.21, "r²SCAN+rVV10": -1.2, "PBEsol": -1.16, "RPBE": -1.1}, {"member": "point 1 of an evenly scattered sequence", "note": "Its own record lists a doubt.", "r²SCAN": -2.44, "r²SCAN+rVV10": -2.53, "PBEsol": -2.75, "RPBE": -2.18}], "agreement": {"margin": 0.3, "all methods": {"on_each_member's_sign": {"agree": 2, "disagree": 0}, "on_each_pair's_order": {"agree": 1, "disagree": 0}}, "r²SCAN+rVV10 against r²SCAN": {"on_each_member's_sign": {"agree": 2, "disagree": 0}, "on_each_pair's_order": {"agree": 1, "disagree": 0}, "mean_difference": -0.04, "mean_absolute_difference_as_percent_of_the_mean_size": 2.7, "mean_absolute_difference_in_changes_between_members_as_percent_of_their_mean_size": 8.1}, "PBEsol against r²SCAN": {"on_each_member's_sign": {"agree": 2, "disagree": 0}, "on_each_pair's_order": {"agree": 1, "disagree": 0}, "mean_difference": -0.13, "mean_absolute_difference_as_percent_of_the_mean_size": 9.9, "mean_absolute_difference_in_changes_between_members_as_percent_of_their_mean_size": 29.3}, "RPBE against r²SCAN": {"on_each_member's_sign": {"agree": 2, "disagree": 0}, "on_each_pair's_order": {"agree": 1, "disagree": 0}, "mean_difference": 0.185, "mean_absolute_difference_as_percent_of_the_mean_size": 10.1, "mean_absolute_difference_in_changes_between_members_as_percent_of_their_mean_size": 12.2}}}]}